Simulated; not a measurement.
{"formula": "FrEuMnSe3", "space_group": "Cmcm", "property": "relaxed structure and formation energy", "method": {"name": "r²SCAN+rVV10", "program": "dft", "known_error": "On compounds with a large volume per atom in our tests, it missed measured formation enthalpies by 0.06 eV per atom and volumes by 1.7% on average."}, "notes": ["DFT took every step of the relaxation. No distortion of lower symmetry was looked for, except any that an order of spins or orbitals brings, so the crystal may be unstable against one.", "The values with spin–orbit coupling rest on a further run, with no atom moved and the spins started along c. All the others leave it out.", "The hull is built from a list of measured and predicted phases of these elements, in the same method. Most of those were relaxed by a learned potential and then loosely by DFT, which in a few left the potential's cell as it was.", "The states at the Fermi level are averaged over about 0.1 eV.", "A label such as Se1 counts that element's sites, in the structure's order.", "Our list of phases has no other structure of this formula, so none was compared.", "Nearly all the compounds of Fr from which the hull is built are copies of like elements' compounds, so a missing competing phase is likelier than usual.", "r²SCAN puts Eu's filled 4f levels too high, which narrows the gap of a compound of divalent Eu or closes it, and its volume can be 5% too small.", "Francium has no stable isotope, so this crystal is radioactive.", "Without a U, r²SCAN+rVV10 can turn an insulating sulfide or selenide with moments into a metal, as r²SCAN did GaV₄S₈ in our tests, though most such metals had no gap in HSE06 either.", "r²SCAN+rVV10 can give a metal moments that are too large, or that the real one lacks, and can choose the wrong order."], "caution": "Some of these results are doubtful; see the notes after them.", "structure": {"cell": {"a": 4.279, "b": 15.911, "c": 11.41}, "sites": [["Fr", "4c", 0, 0.2637, 0.25], ["Eu", "4a", 0, 0, 0], ["Mn", "4c", 0, 0.5437, 0.25], ["Se", "4c", 0, 0.954, 0.25], ["Se", "8f", 0, 0.38, 0.5629]], "relaxed_in": "r²SCAN+rVV10", "before_relaxation": {"source": "a guess, made by putting other elements into another crystal's structure, with its cell estimated from like compounds, by learned potentials and a fit to DFT's volumes", "space_group": "Cmcm", "cell": {"a": 4.347, "b": 16.305, "c": 11.637}, "sites": [["Fr", "4c", 0, 0.2594, 0.25], ["Eu", "4a", 0, 0, 0], ["Mn", "4c", 0, 0.5371, 0.25], ["Se", "4c", 0, 0.9491, 0.25], ["Se", "8f", 0, 0.3835, 0.5681]]}}, "values": {"formation_energy_eV_per_atom": -1.517, "energy_above_hull_meV_per_atom": 27, "band_gap_eV": 0.0, "states_at_fermi_level_per_eV_per_atom": 0.6, "unenhanced_sommerfeld_coefficient_mJ_per_K2_per_mol_of_atoms": 1.41, "density_g_per_cm3": 5.7, "volume_Å3_per_atom": 32.37, "magnetic_order": "ferromagnetic", "kind_of_order_is_decided_in_this_method": false, "net_moment_μB_per_formula_unit": 11.0, "formation_energy_with_spin_orbit_eV_per_atom": -1.524, "band_gap_with_spin_orbit_eV": 0.0, "states_at_fermi_level_with_spin_orbit_per_eV_per_atom": 0.63, "dimensions_of_bonding": 3, "is_polar": false, "nearest_neighbours_Å": {"Mn–Se": 2.46, "Eu–Se": 2.94, "Fr–Se": 3.71}, "neighbours": {"Fr": "8 Se (2 at 3.71, 4 at 3.79 and 2 at 4.02 Å)", "Eu": "6 Se (2 at 2.94 and 4 at 2.96 Å) [EuSe₆ octahedron, angles 86 to 94°]", "Mn": "4 Se (2 at 2.46 and 2 at 2.57 Å) [MnSe₄ tetrahedron, angles 106 to 121°]", "Se1": "2 Mn at 2.57 Å (113° apart), 2 Eu at 2.94 Å and 2 Fr at 3.71 Å", "Se2": "1 Mn at 2.46 Å, 2 Eu at 2.96 Å and 3 Fr (2 at 3.79 and 1 at 4.02 Å)"}, "shortest_distances_of_other_pairs_Å": {"Eu–Mn": 3.63}, "lowest_mixture_of_other_formulas": [{"formula": "Fr2Mn3Se4", "space_group": "Ibam", "share_of_atoms": 0.5, "formation_energy_eV_per_atom": -1.201, "structure_is_by_analogy": true}, {"formula": "FrEu3Se4", "space_group": "P6_3/mmc", "share_of_atoms": 0.318, "formation_energy_eV_per_atom": -2.11, "structure_is_by_analogy": true}, {"formula": "EuSe2", "space_group": "P2_1", "share_of_atoms": 0.143, "formation_energy_eV_per_atom": -1.651, "structure_is_by_analogy": true}, {"formula": "Fr2Se3", "space_group": "Cmc2_1", "share_of_atoms": 0.04, "formation_energy_eV_per_atom": -0.955, "structure_is_by_analogy": true}], "energy_above_that_mixture_meV_per_atom": 27}, "notes_on_the_results": {"notes": ["Through its 6 Se, Eu shares edges with 2 Eu and 4 Mn, and corners with 2 Eu (Eu–Se–Eu 151°). Through its 4 Se, Mn shares edges with 4 Eu, and corners with 2 Mn (Mn–Se–Mn 113°). That count leaves out Fr.", "The formation energy is relative to bcc Fr (a calculated form, as the solid has never been made), distorted bcc Eu (antiferromagnetic in r²SCAN+rVV10), antiferromagnetic δ-Mn (lower in r²SCAN+rVV10 than its usual form) and trigonal Se.", "The relaxed crystal is itself among the listed phases, one built by analogy with a form of CsSmMnSe₃.", "The magnetic order is undecided, since the lowest states are too close to rank with confidence."]}, "run_times": {"relaxation_and_ground_state": ["r²SCAN+rVV10 single point (12 atoms, 24 k-points, spin-polarised): 92 s on 4 vCPUs (AMD EPYC).", "r²SCAN+rVV10 single point, 16 runs (spin-polarised): from 26 s (12 atoms, 96 k-points, light settings) to 21 min (48 atoms, 36 k-points, light settings) on 16 vCPUs, summing to 65 min.", "r²SCAN+rVV10 relaxation, 2 runs (spin-polarised): 7.2 min (12 atoms, 120 k-points, 7 steps) and 15 min (24 atoms, 60 k-points, 6 steps) on 16 vCPUs (Intel Xeon).", "r²SCAN+rVV10 single point with band energies, 2 runs (12 atoms, 288 k-points, spin-polarised): 1.8 min (bands at 140 k-points) and 3.3 min (bands at 34 k-points) on 16 vCPUs.", "r²SCAN+rVV10 single point with density of states (12 atoms, 81 k-points, 648-point k-mesh for the density of states, spin-polarised): 1.8 min on 16 vCPUs (Intel Xeon).", "r²SCAN+rVV10+SOC single point with density of states (12 atoms, 81 k-points, 648-point k-mesh for the density of states): 18 min on 16 vCPUs (Intel Xeon).", "Together these used 30 vCPU-hours."]}}